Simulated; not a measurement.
{"material": "P6/mmm ZrB₂(10-11) on Cmc2₁ Si₂N₂O(010)", "family": "metals on semiconductors and insulators", "design": {"substrate": "Si2N2O", "film": "ZrB2", "fit": 1}, "method": "One abrupt interface between two stoichiometric slabs in vacuum, at 0 K, with the film strained to the substrate. Indices are on the axes of each space group's standard setting. Each crystal was relaxed beforehand in r²SCAN+rVV10 in VASP. The learned potential PET-MAD ranked its faces and endings, and with D3 chose the arrangement, and but for magnetic metals and some other magnets set the film's thinning and inner displacements and each slab's far face, which DFT holds as they are. r²SCAN+rVV10 in our DFT code (PAW, 480 eV, dipole correction) relaxed up to 6 Å on each side of the interface, and the same atoms of each slab alone, for up to three pairs of endings. The values are those of the pair with the highest work of separation less the cost of its two cuts, which is the potential's less what the bare slabs gain in DFT. Band edges are those of the unstrained bulk crystals in HSE06, plus any spin–orbit shift from r²SCAN in VASP, lined up by the atoms' potentials in each slab's middle, and followed to the interface along any field there.", "check_against_measurements": {"summary": "The barriers were compared with published measurements on 249 pairs, whatever face was measured and with a pair's two barriers related by its measured gap, and were 0.45 eV off for electrons and 0.53 for holes (root mean square), with the largest misses on wide gaps. Their differences between two substrates under one metal beat predicting none, though for electrons only narrowly without the gaps of over 5 eV, but those between two metals on one substrate didn't: they were 0.44 eV off against 0.38, though 70% of those measured at 0.2 eV or more had the right sign. The works were compared with those of 62 pairs, mostly from liquid drops on ceramics or glass and then raised by 28% (the median by which the solid metals' calculated surface energies exceed their liquids' measured surface tensions), and were 0.76 J/m² too high on average, most of all on nitrides, SiC and diamond, and their differences were worse than predicting none (1.04 against 0.54 J/m²). The dipole is unchecked. Where two metals' barriers were calculated to differ by 0.65 eV or more, the measured difference was typically a third of that, so a ranking of metals is the calculation's, and may not hold in real contacts. The 25 electron barriers that were calculated at 0.6 eV or less, with 1.5 eV or more for holes, were 0.5 eV too low on average. About a fifth of the library was added after this comparison: most of its magnets, ordered alloys and semimetals, every crystal of over 24 atoms, and those with Pr, Nd or a noble gas. Eleven electron barriers with those metals, seven of them Cr's, were then 0.77 eV off, or 0.43 without Cr on BN, which was 2.2 eV too low. Three more were stopped unfinished.", "properties": {"electron barrier": {"bar": "missed, with an error in a change of substrate of 0.63 eV, against a bar of 0.40 and 1.31 for predicting no change", "least_change_taken_as_resolved": "0.65 eV"}, "hole barrier": {"bar": "missed, with an error in a change of substrate of 0.80 eV, against a bar of 0.40 and 1.71 for predicting no change", "least_change_taken_as_resolved": "0.8 eV"}}, "failed": {"a barrier's change between two metals on one substrate": "an error of 0.44 eV, against a bar of 0.40 and 0.38 for predicting no change", "work of separation": "an error in a change of 1.04 J/m², against a bar of 0.45 and 0.54 for predicting no change"}}, "known_limit": "Against measurements of liquid metals on crystals with a gap, this method's works of separation did worse than predicting no change. They are those of ideal, clean faces, and can be many times the measured ones, above all on diamond, SiC and nitrides.", "warnings": ["Nothing tests how far the two crystals would react in time, or whether this interface could be grown. Other faces, endings or oxygen contents can give very different values."], "substrate": {"formula": "Si2N2O", "space_group": "Cmc2_1", "lattice_lengths_A": [8.874, 5.489, 4.849], "face": "(010)", "cells_in_the_ending": 1, "outer_planes_before_relaxing": "Si₂N₂, O at 0.5 Å, O at 0.9 Å, Si₂N₂ at 1.3 Å", "on_the_relaxed_bare_face": "each element's outermost atom lies at a depth of 0.0 Å for N, 0.0 Å for O and 0.4 Å for Si", "hse06_gap_eV": 6.65, "r2scan_rvv10_gap_without_spin_orbit_coupling_eV": 5.54, "spin_orbit_coupling_included": false, "bare_ionisation_energy_eV": 7.92, "bare_electron_affinity_eV": 1.27}, "film": {"formula": "ZrB2", "space_group": "P6/mmm", "lattice_lengths_A": [3.165, 3.165, 3.547], "face": "(10-11)", "cells_in_the_ending": 1, "outer_planes_before_relaxing": "B, Zr at 0.4 Å, B at 0.7 Å, B at 2.2 Å", "on_the_relaxed_bare_face": "each element's outermost atom lies at a depth of 0.0 Å for B and 0.2 Å for Zr", "note": "The lattice lengths are the unstrained crystal's, and the bare levels the strained film's.", "bare_work_function_eV": 4.12}, "fit": "6 cells of ZrB₂(10-11) on 2 of Si₂N₂O(010), with [10-1-2] along [100], in 86.1 Å² and 248 atoms; the film is strained by +2.1% and −1.0% in the plane and +0.0% along its normal", "values": {"electron_barrier_eV": 3.35, "hole_barrier_eV": 3.3, "work_of_separation_J_per_m2": 2.39, "shortest_distance_across_A": 1.57, "interface_dipole_eV": -0.5}, "standard_errors": {}, "definitions": {"electron_barrier_eV": "The substrate's conduction edge less the Fermi level.", "hole_barrier_eV": "The Fermi level less the substrate's valence edge.", "work_of_separation_J_per_m2": "The energy to part the interface into two relaxed slabs, with the film still strained.", "shortest_distance_across_A": "The shortest distance between an atom of the substrate and one of the film.", "interface_dipole_eV": "How far joining raises the film's levels against the substrate's, from where a common vacuum level puts them."}, "search": ["the learned potential PET-MAD, with D3's dispersion, relaxed 32 placings of 2 pairs of endings, and has a work of separation of 2.58 J/m² for this one", "Si₂N₂O ends, before relaxing and in one cell of its face, in Si₂N₂, O at 0.5 Å, O at 0.9 Å, Si₂N₂ at 1.3 Å", "ZrB₂ ends, before relaxing and in one cell of its face, in B, Zr at 0.4 Å, B at 0.7 Å, B at 2.2 Å"], "other_endings": ["in the same DFT with Si₂N₂O ending in O, Si₂N₂ at 0.4 Å, Si₂N₂ at 1.9 Å, O at 2.3 Å, which ranks 0.25 J/m² behind: electron barrier 3.86 eV, hole barrier 2.79 eV, dipole −0.50 eV and work of separation 2.34 J/m², with a bare ionisation energy of 7.41 eV for Si₂N₂O and B–N nearest across (its joined cell's furthest atom, of N, moved 0.62 Å)"], "bonding": "shortest distance across 1.57 Å (B–N, the film's atom first); contacts within 1.17 times their covalent radii and 0.7 Å of both atoms' shortest: B–N 2.3 per nm² at 1.57 Å, B–Si 4.6 per nm² at 1.95–2.16 Å, Zr–N 2.3 per nm² at 2.30–2.36 Å, Zr–O 3.5 per nm² at 2.45–2.62 Å, Zr–Si 1.2 per nm² at 2.58 Å", "structure": {"cell_A": [[0.0, 8.874, 0.0], [-9.698, 0.0, 0.0], [0.0, 0.0, 44.8]], "symbols": "N N Si Si O O Si Si N N N N Si Si O O Si Si N N N N Si Si O O Si Si N N N N Si Si O O Si Si N N N N Si Si O O Si Si N N N N Si Si O O Si Si N N N N Si Si O O Si Si N N N N Si Si O O Si Si N N N N Si Si O O Si Si N N N N Si Si O O Si Si N N N N Si Si O O Si Si N N N N Si Si O O Si Si N N N N Si Si O O Si Si N N N N Si Si O O Si Si N N B Zr B B Zr B B Zr B B Zr B B Zr B B Zr B B Zr B B Zr B B Zr B B Zr B B Zr B B Zr B B Zr B B Zr B B Zr B B Zr B B Zr B B Zr B B Zr B B Zr B B Zr B B Zr B B Zr B B Zr B B Zr B B Zr B B Zr B B Zr B B Zr B B Zr B B Zr B B Zr B B Zr B B Zr B B Zr B B Zr B", "substrate_atoms": 140, "positions_from_the_learned_potential_A": [[-1.7, 6.3, 6.99], [-1.7, 2.57, 7.0], [-0.2, 5.89, 7.35], [-0.2, 2.98, 7.35], [-4.43, 4.44, 6.98], [-2.32, 0.0, 7.89], [-2.41, 7.27, 8.16], [-2.41, 1.61, 8.16], [-4.08, 6.82, 8.37], [-4.08, 2.06, 8.38], [-1.68, 1.9, 9.74], [-1.68, 6.98, 9.74], [-0.0, 1.57, 9.87], [-0.0, 7.3, 9.87], [-4.54, 8.87, 10.11], [-2.18, 4.44, 10.61], [-2.42, 2.86, 10.96], [-2.42, 6.02, 10.96], [-4.1, 2.5, 11.11], [-4.1, 6.38, 11.11], [-1.68, 6.37, 12.47], [-1.68, 2.51, 12.47], [-0.0, 6.0, 12.62], [-0.0, 2.87, 12.62], [-4.59, 4.44, 12.96], [-2.17, 0.0, 13.37], [-2.43, 7.31, 13.71], [-2.43, 1.57, 13.71], [-4.1, 6.94, 13.85], [-4.1, 1.93, 13.85], [-1.68, 1.93, 15.22], [-1.68, 6.94, 15.22], [-0.0, 1.57, 15.37], [-0.0, 7.31, 15.37], [-4.59, 0.0, 15.71], [-2.17, 4.44, 16.11], [-2.43, 2.87, 16.45], [-2.43, 6.0, 16.45], [-4.1, 2.51, 16.6], [-4.1, 6.37, 16.6], [-1.68, 6.37, 17.96], [-1.68, 2.51, 17.96], [-0.0, 6.0, 18.11], [-0.0, 2.87, 18.11], [-4.59, 4.44, 18.45], [-2.17, 0.0, 18.86], [-2.43, 7.31, 19.2], [-2.43, 1.57, 19.2], [-4.1, 6.94, 19.34], [-4.1, 1.93, 19.34], [-1.67, 1.91, 20.73], [-1.69, 6.94, 20.71], [-9.69, 1.55, 20.87], [-0.0, 7.28, 20.85], [-4.6, 0.02, 21.21], [-2.16, 4.42, 21.63], [-2.38, 2.85, 21.98], [-2.46, 5.99, 21.91], [-4.09, 2.61, 21.99], [-4.11, 6.42, 22.14], [-1.69, 6.31, 23.4], [-1.6, 2.43, 23.53], [-9.7, 6.09, 23.57], [-9.62, 2.87, 23.67], [-4.66, 4.53, 24.02], [-2.33, 8.81, 24.55], [-2.29, 7.14, 24.73], [-2.59, 1.6, 24.74], [-4.07, 6.88, 25.05], [-4.14, 2.2, 24.7], [-6.55, 6.3, 6.99], [-6.55, 2.57, 7.0], [-5.05, 5.89, 7.35], [-5.05, 2.98, 7.35], [-9.28, 4.44, 6.98], [-7.17, 0.0, 7.89], [-7.26, 7.27, 8.16], [-7.26, 1.61, 8.16], [-8.93, 6.82, 8.37], [-8.93, 2.06, 8.38], [-6.53, 1.9, 9.74], [-6.53, 6.98, 9.74], [-4.85, 1.57, 9.87], [-4.85, 7.3, 9.87], [-9.39, 8.87, 10.11], [-7.03, 4.44, 10.61], [-7.27, 2.86, 10.96], [-7.27, 6.02, 10.96], [-8.95, 2.5, 11.11], [-8.95, 6.38, 11.11], [-6.52, 6.37, 12.47], [-6.52, 2.51, 12.47], [-4.85, 6.0, 12.62], [-4.85, 2.87, 12.62], [-9.44, 4.44, 12.96], [-7.02, 0.0, 13.37], [-7.27, 7.31, 13.71], [-7.27, 1.57, 13.71], [-8.95, 6.94, 13.85], [-8.95, 1.93, 13.85], [-6.52, 1.93, 15.22], [-6.52, 6.94, 15.22], [-4.85, 1.57, 15.37], [-4.85, 7.31, 15.37], [-9.44, 0.0, 15.71], [-7.02, 4.44, 16.11], [-7.27, 2.87, 16.45], [-7.27, 6.0, 16.45], [-8.95, 2.51, 16.6], [-8.95, 6.37, 16.6], [-6.52, 6.37, 17.96], [-6.52, 2.51, 17.96], [-4.85, 6.0, 18.11], [-4.85, 2.87, 18.11], [-9.44, 4.44, 18.45], [-7.02, 0.0, 18.86], [-7.27, 7.31, 19.2], [-7.27, 1.57, 19.2], [-8.95, 6.94, 19.34], [-8.95, 1.93, 19.34], [-6.53, 1.92, 20.71], [-6.52, 6.95, 20.71], [-4.85, 1.59, 20.84], [-4.85, 7.33, 20.86], [-9.44, 8.85, 21.21], [-6.99, 4.42, 21.61], [-7.28, 2.86, 21.93], [-7.28, 5.99, 21.92], [-8.95, 2.5, 22.12], [-8.97, 6.26, 22.01], [-6.55, 6.41, 23.44], [-6.51, 2.51, 23.41], [-4.87, 6.13, 23.67], [-4.86, 2.98, 23.46], [-9.45, 4.49, 24.05], [-6.79, 8.83, 24.61], [-7.44, 7.25, 24.65], [-7.01, 1.61, 24.81], [-9.11, 7.36, 24.52], [-8.72, 2.14, 25.02], [-2.72, 1.72, 37.82], [-4.34, 8.72, 37.57], [-4.34, 2.33, 37.34], [-4.34, 3.47, 35.8], [-2.72, 1.53, 35.4], [-4.34, 8.47, 35.09], [-4.34, 0.71, 33.62], [-4.34, 3.21, 33.27], [-2.72, 1.27, 32.91], [-2.72, 2.37, 31.47], [-4.34, 0.43, 31.13], [-4.34, 2.93, 30.74], [-2.72, 8.49, 29.35], [-2.71, 2.11, 28.98], [-4.36, 0.19, 28.64], [-4.37, 1.3, 27.21], [-2.75, 8.34, 26.95], [-2.58, 1.88, 26.67], [-5.95, 1.72, 37.82], [-7.57, 8.72, 37.57], [-7.57, 2.33, 37.34], [-7.57, 3.47, 35.8], [-5.95, 1.53, 35.4], [-7.57, 8.47, 35.09], [-7.57, 0.71, 33.62], [-7.57, 3.21, 33.27], [-5.95, 1.27, 32.91], [-5.95, 2.37, 31.47], [-7.57, 0.43, 31.12], [-7.57, 2.93, 30.74], [-5.97, 8.47, 29.31], [-5.96, 2.11, 28.96], [-7.59, 0.15, 28.61], [-7.61, 1.25, 27.27], [-5.94, 8.29, 26.8], [-6.07, 1.87, 26.56], [-4.34, 6.16, 37.82], [-5.95, 4.28, 37.57], [-5.95, 6.77, 37.34], [-5.95, 7.9, 35.8], [-4.34, 5.97, 35.4], [-5.95, 4.04, 35.09], [-5.95, 5.14, 33.62], [-5.95, 7.65, 33.27], [-4.34, 5.71, 32.91], [-4.34, 6.81, 31.47], [-5.95, 4.86, 31.09], [-5.96, 7.36, 30.75], [-4.34, 4.03, 29.26], [-4.34, 6.56, 28.97], [-5.92, 4.6, 28.53], [-5.91, 5.69, 27.08], [-4.32, 3.69, 26.49], [-4.31, 6.23, 26.45], [-9.18, 1.72, 37.82], [-1.1, 8.72, 37.57], [-1.1, 2.33, 37.34], [-1.1, 3.47, 35.8], [-9.19, 1.53, 35.4], [-1.11, 8.47, 35.09], [-1.1, 0.71, 33.62], [-1.1, 3.21, 33.27], [-9.19, 1.27, 32.91], [-9.19, 2.37, 31.47], [-1.1, 0.43, 31.13], [-1.1, 2.93, 30.75], [-9.19, 8.46, 29.31], [-9.18, 2.12, 28.98], [-1.05, 0.17, 28.62], [-1.03, 1.28, 27.19], [-9.23, 8.19, 26.71], [-9.15, 1.79, 26.46], [-7.57, 6.16, 37.82], [-9.19, 4.28, 37.57], [-9.18, 6.77, 37.34], [-9.19, 7.9, 35.8], [-7.57, 5.97, 35.4], [-9.19, 4.04, 35.09], [-9.19, 5.14, 33.62], [-9.19, 7.65, 33.27], [-7.57, 5.71, 32.91], [-7.57, 6.81, 31.47], [-9.19, 4.87, 31.1], [-9.18, 7.36, 30.75], [-7.56, 4.05, 29.26], [-7.56, 6.54, 28.94], [-9.2, 4.63, 28.55], [-9.2, 5.76, 27.07], [-7.61, 3.84, 26.77], [-7.46, 6.32, 26.48], [-1.1, 6.16, 37.82], [-2.72, 4.28, 37.57], [-2.72, 6.77, 37.34], [-2.72, 7.9, 35.8], [-1.11, 5.97, 35.4], [-2.72, 4.04, 35.09], [-2.72, 5.14, 33.62], [-2.72, 7.65, 33.27], [-1.1, 5.71, 32.91], [-1.1, 6.81, 31.47], [-2.73, 4.87, 31.1], [-2.72, 7.37, 30.76], [-1.11, 4.04, 29.28], [-1.12, 6.55, 28.95], [-2.75, 4.59, 28.57], [-2.77, 5.67, 27.16], [-1.12, 3.87, 26.82], [-1.31, 6.36, 26.47]], "relaxed_positions_A": [[-1.7, 6.3, 6.99], [-1.7, 2.57, 7.0], [-0.2, 5.89, 7.35], [-0.2, 2.98, 7.35], [-4.43, 4.44, 6.98], [-2.32, 0.0, 7.89], [-2.41, 7.27, 8.16], [-2.41, 1.61, 8.16], [-4.08, 6.82, 8.37], [-4.08, 2.06, 8.38], [-1.68, 1.9, 9.74], [-1.68, 6.98, 9.74], [-0.0, 1.57, 9.87], [-0.0, 7.3, 9.87], [-4.54, 8.87, 10.11], [-2.18, 4.44, 10.61], [-2.42, 2.86, 10.96], [-2.42, 6.02, 10.96], [-4.1, 2.5, 11.11], [-4.1, 6.38, 11.11], [-1.68, 6.37, 12.47], [-1.68, 2.51, 12.47], [-0.0, 6.0, 12.62], [-0.0, 2.87, 12.62], [-4.59, 4.44, 12.96], [-2.17, 0.0, 13.37], [-2.43, 7.31, 13.71], [-2.43, 1.57, 13.71], [-4.1, 6.94, 13.85], [-4.1, 1.93, 13.85], [-1.68, 1.93, 15.22], [-1.68, 6.94, 15.22], [-0.0, 1.57, 15.37], [-0.0, 7.31, 15.37], [-4.59, 0.0, 15.71], [-2.17, 4.44, 16.11], [-2.43, 2.87, 16.45], [-2.43, 6.0, 16.45], [-4.1, 2.51, 16.6], [-4.1, 6.37, 16.6], [-1.68, 6.37, 17.96], [-1.68, 2.51, 17.96], [-0.0, 6.0, 18.11], [-0.0, 2.87, 18.11], [-4.59, 4.44, 18.45], [-2.17, 0.0, 18.86], [-2.43, 7.31, 19.2], [-2.43, 1.57, 19.2], [-4.1, 6.94, 19.34], [-4.1, 1.93, 19.34], [-1.67, 1.91, 20.73], [-1.69, 6.93, 20.7], [-9.69, 1.55, 20.87], [-0.0, 7.28, 20.85], [-4.59, 0.02, 21.21], [-2.16, 4.41, 21.62], [-2.38, 2.84, 21.99], [-2.46, 5.98, 21.92], [-4.08, 2.6, 22.0], [-4.12, 6.41, 22.14], [-1.7, 6.32, 23.4], [-1.6, 2.43, 23.53], [-9.7, 6.09, 23.57], [-9.62, 2.88, 23.69], [-4.7, 4.53, 24.03], [-2.32, 8.8, 24.55], [-2.3, 7.12, 24.74], [-2.58, 1.59, 24.75], [-4.08, 6.86, 25.07], [-4.12, 2.21, 24.7], [-6.55, 6.3, 6.99], [-6.55, 2.57, 7.0], [-5.05, 5.89, 7.35], [-5.05, 2.98, 7.35], [-9.28, 4.44, 6.98], [-7.17, 0.0, 7.89], [-7.26, 7.27, 8.16], [-7.26, 1.61, 8.16], [-8.93, 6.82, 8.37], [-8.93, 2.06, 8.38], [-6.53, 1.9, 9.74], [-6.53, 6.98, 9.74], [-4.85, 1.57, 9.87], [-4.85, 7.3, 9.87], [-9.39, 8.87, 10.11], [-7.03, 4.44, 10.61], [-7.27, 2.86, 10.96], [-7.27, 6.02, 10.96], [-8.95, 2.5, 11.11], [-8.95, 6.38, 11.11], [-6.52, 6.37, 12.47], [-6.52, 2.51, 12.47], [-4.85, 6.0, 12.62], [-4.85, 2.87, 12.62], [-9.44, 4.44, 12.96], [-7.02, 0.0, 13.37], [-7.27, 7.31, 13.71], [-7.27, 1.57, 13.71], [-8.95, 6.94, 13.85], [-8.95, 1.93, 13.85], [-6.52, 1.93, 15.22], [-6.52, 6.94, 15.22], [-4.85, 1.57, 15.37], [-4.85, 7.31, 15.37], [-9.44, 0.0, 15.71], [-7.02, 4.44, 16.11], [-7.27, 2.87, 16.45], [-7.27, 6.0, 16.45], [-8.95, 2.51, 16.6], [-8.95, 6.37, 16.6], [-6.52, 6.37, 17.96], [-6.52, 2.51, 17.96], [-4.85, 6.0, 18.11], [-4.85, 2.87, 18.11], [-9.44, 4.44, 18.45], [-7.02, 0.0, 18.86], [-7.27, 7.31, 19.2], [-7.27, 1.57, 19.2], [-8.95, 6.94, 19.34], [-8.95, 1.93, 19.34], [-6.53, 1.92, 20.7], [-6.52, 6.94, 20.7], [-4.85, 1.58, 20.84], [-4.85, 7.33, 20.86], [-9.43, 8.85, 21.21], [-6.97, 4.42, 21.62], [-7.28, 2.85, 21.94], [-7.28, 5.99, 21.92], [-8.95, 2.49, 22.13], [-8.97, 6.26, 22.01], [-6.55, 6.43, 23.44], [-6.51, 2.49, 23.42], [-4.88, 6.13, 23.68], [-4.87, 2.97, 23.47], [-9.46, 4.5, 24.02], [-6.82, 8.82, 24.61], [-7.46, 7.26, 24.65], [-7.01, 1.61, 24.84], [-9.12, 7.37, 24.5], [-8.71, 2.17, 25.04], [-2.71, 1.73, 37.86], [-4.33, 8.72, 37.61], [-4.33, 2.34, 37.38], [-4.33, 3.47, 35.84], [-2.72, 1.54, 35.44], [-4.33, 8.48, 35.13], [-4.33, 0.71, 33.67], [-4.33, 3.22, 33.31], [-2.72, 1.27, 32.96], [-2.72, 2.38, 31.52], [-4.34, 0.44, 31.17], [-4.34, 2.95, 30.78], [-2.71, 8.49, 29.36], [-2.71, 2.12, 29.0], [-4.36, 0.21, 28.67], [-4.36, 1.31, 27.25], [-2.75, 8.36, 26.96], [-2.56, 1.87, 26.68], [-5.95, 1.73, 37.86], [-7.57, 8.72, 37.61], [-7.56, 2.34, 37.38], [-7.56, 3.47, 35.84], [-5.95, 1.54, 35.44], [-7.57, 8.48, 35.13], [-7.56, 0.71, 33.67], [-7.57, 3.22, 33.31], [-5.95, 1.27, 32.96], [-5.95, 2.38, 31.52], [-7.57, 0.43, 31.16], [-7.56, 2.95, 30.79], [-5.96, 8.48, 29.34], [-5.96, 2.13, 28.98], [-7.59, 0.17, 28.65], [-7.6, 1.26, 27.3], [-5.93, 8.3, 26.83], [-6.07, 1.85, 26.59], [-4.33, 6.17, 37.86], [-5.95, 4.29, 37.61], [-5.95, 6.78, 37.38], [-5.95, 7.91, 35.84], [-4.33, 5.97, 35.44], [-5.95, 4.04, 35.13], [-5.95, 5.15, 33.67], [-5.95, 7.65, 33.31], [-4.33, 5.71, 32.96], [-4.33, 6.81, 31.52], [-5.95, 4.87, 31.14], [-5.95, 7.38, 30.79], [-4.34, 4.04, 29.3], [-4.34, 6.56, 28.98], [-5.92, 4.61, 28.56], [-5.91, 5.7, 27.11], [-4.31, 3.67, 26.48], [-4.31, 6.2, 26.47], [-9.18, 1.73, 37.86], [-1.1, 8.72, 37.61], [-1.1, 2.34, 37.38], [-1.1, 3.47, 35.84], [-9.18, 1.54, 35.44], [-1.1, 8.48, 35.13], [-1.1, 0.71, 33.67], [-1.1, 3.22, 33.31], [-9.18, 1.27, 32.96], [-9.18, 2.38, 31.52], [-1.09, 0.44, 31.16], [-1.1, 2.95, 30.79], [-9.18, 8.47, 29.34], [-9.18, 2.14, 29.0], [-1.05, 0.19, 28.65], [-1.01, 1.29, 27.23], [-9.24, 8.18, 26.71], [-9.14, 1.77, 26.49], [-7.56, 6.17, 37.86], [-9.18, 4.29, 37.61], [-9.18, 6.78, 37.38], [-9.18, 7.91, 35.84], [-7.57, 5.97, 35.44], [-9.18, 4.04, 35.13], [-9.18, 5.15, 33.67], [-9.18, 7.65, 33.31], [-7.57, 5.71, 32.96], [-7.57, 6.81, 31.52], [-9.18, 4.88, 31.14], [-9.18, 7.38, 30.79], [-7.55, 4.06, 29.3], [-7.56, 6.56, 28.96], [-9.19, 4.65, 28.58], [-9.18, 5.74, 27.1], [-7.59, 3.81, 26.82], [-7.46, 6.31, 26.5], [-1.1, 6.17, 37.86], [-2.72, 4.29, 37.61], [-2.72, 6.78, 37.38], [-2.72, 7.91, 35.84], [-1.1, 5.97, 35.44], [-2.72, 4.04, 35.13], [-2.72, 5.15, 33.67], [-2.72, 7.65, 33.31], [-1.1, 5.71, 32.96], [-1.1, 6.81, 31.52], [-2.72, 4.87, 31.15], [-2.72, 7.38, 30.8], [-1.11, 4.05, 29.32], [-1.12, 6.56, 28.96], [-2.74, 4.6, 28.6], [-2.76, 5.68, 27.19], [-1.11, 3.86, 26.86], [-1.3, 6.33, 26.49]], "largest_force_eV_per_A": 0.047}, "run_times": ["structure search with the learned potential PET-MAD and D3 (248 atoms): 1,034 s on 16 vCPUs (AMD EPYC).", "r²SCAN+rVV10 potentials and edges of a bulk crystal in our DFT code (10 atoms): 12 s on 16 vCPUs (AMD EPYC).", "HSE06 band edges of a bulk crystal in our DFT code (10 atoms): 7 s on 16 vCPUs (AMD EPYC).", "r²SCAN+rVV10 relaxation of a slab in our DFT code, 5 runs (108 to 248 atoms): 69 to 428 s each on 16 vCPUs (AMD EPYC, Intel Xeon).", "r²SCAN+rVV10 single point of a slab in our DFT code, 5 runs (108 to 248 atoms): 90 to 384 s each on 16 vCPUs (AMD EPYC)."]}